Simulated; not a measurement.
{"material": "F-43m GaSb(110) on I-42d CuPN₂(101)", "family": "junctions of semiconductors and insulators", "design": {"substrate": "CuPN2", "film": "GaSb", "fit": 1}, "method": "One abrupt interface between two stoichiometric slabs in vacuum, at 0 K, with the film strained to the substrate. Indices are on the axes of each space group's standard setting. Each crystal was relaxed beforehand in r²SCAN+rVV10 in VASP. The learned potential PET-MAD ranked its faces and endings, and with D3 chose the arrangement, and but for magnetic metals and some other magnets set the film's thinning and inner displacements and each slab's far face, which DFT holds as they are. r²SCAN+rVV10 in our DFT code (PAW, 480 eV, dipole correction) relaxed up to 6 Å on each side of the interface, and the same atoms of each slab alone, for up to three pairs of endings. The values are those of the pair with the highest work of separation less the cost of its two cuts, which is the potential's less what the bare slabs gain in DFT. Band edges are those of the unstrained bulk crystals in HSE06, plus any spin–orbit shift from r²SCAN in VASP, lined up by the atoms' potentials in each slab's middle, and followed to the interface along any field there.", "check_against_measurements": {"summary": "The valence offsets were compared with published measurements on 103 pairs, whatever face was measured, and the conduction offsets on 40, many of them derived from measured gaps. They were 0.91 and 0.93 eV off (root mean square). Half of the valence offsets were within 0.38 eV, but 19 missed by over 1 eV, and the worst by 3.9 eV. Sorted afterwards, those with a face that is said to be made neutral by a partly filled plane, or with a warning of a field, did no better than predicting no change, and those with a gap of over 6 eV were about 1.2 eV off. The work and the dipole are unchecked. About a fifth of the library was added after this comparison: most of its magnets, ordered alloys and semimetals, every crystal of over 24 atoms, and those with Pr, Nd or a noble gas.", "properties": {"valence offset": {"bar": "missed, with a mean error in a change of 0.92 eV, against a bar of 0.35 and 1.76 for predicting no change", "least_change_taken_as_resolved": "0.95 eV"}, "conduction offset": {"bar": "missed, with a mean error in a change of 0.70 eV, against a bar of 0.35 and 1.42 for predicting no change", "least_change_taken_as_resolved": "0.95 eV"}}}, "known_limit": "Our DFT code often warns that a k-mesh, which is shifted off Γ, lacks the crystal's symmetry. For 107 bulk crystals with that warning, the HSE06 gaps were within 0.1 eV of VASP's. Its effect on the slabs is untested.", "warnings": ["Nothing tests how far the two crystals would react in time, or whether this interface could be grown. Other faces, endings or oxygen contents can give very different values."], "caution": "Some of these results are doubtful; see the notes after them.", "substrate": {"formula": "CuPN2", "space_group": "I-42d", "lattice_lengths_A": [4.45, 4.45, 7.667], "face": "(101)", "cells_in_the_ending": 2, "outer_planes_before_relaxing": "Cu, N at 0.5 Å, Cu at 1.0 Å, P₂N₂ at 1.8 Å", "on_the_relaxed_bare_face": "each element's outermost atom lies at a depth of 0.0 Å for Cu, 0.2 Å for N and 1.5 Å for P", "hse06_gap_eV": 3.29, "r2scan_rvv10_gap_without_spin_orbit_coupling_eV": 2.12, "spin_orbit_coupling_included": true, "bare_ionisation_energy_eV": 6.43, "bare_electron_affinity_eV": 3.14}, "film": {"formula": "GaSb", "space_group": "F-43m", "lattice_lengths_A": [6.11, 6.11, 6.11], "face": "(110)", "cells_in_the_ending": 1, "outer_planes_before_relaxing": "GaSb, GaSb at 2.2 Å", "on_the_relaxed_bare_face": "each element's outermost atom lies at a depth of 0.0 Å for Sb and 0.8 Å for Ga", "note": "The lattice lengths are the unstrained crystal's, and the bare levels the strained film's.", "hse06_gap_eV": 0.61, "r2scan_rvv10_gap_without_spin_orbit_coupling_eV": 0.49, "spin_orbit_coupling_included": true, "bare_ionisation_energy_eV": 4.56, "bare_electron_affinity_eV": 3.95}, "fit": "3 cells of GaSb(110) on 4 of CuPN₂(101), with [1-10] along [010], in 78.9 Å² and 226 atoms; the film is strained by +3.0% and −3.3% in the plane and +0.8% along its normal", "values": {"valence_offset_eV": 1.15, "conduction_offset_eV": -1.53, "work_of_separation_J_per_m2": 1.41, "shortest_distance_across_A": 1.88, "interface_dipole_eV": -0.72, "alignment": "straddling (type I), with the lower conduction edge in GaSb and the higher valence edge in GaSb"}, "standard_errors": {}, "definitions": {"valence_offset_eV": "The film's valence edge less the substrate's.", "conduction_offset_eV": "The film's conduction edge less the substrate's.", "work_of_separation_J_per_m2": "The energy to part the interface into two relaxed slabs, with the film still strained.", "shortest_distance_across_A": "The shortest distance between an atom of the substrate and one of the film.", "interface_dipole_eV": "How far joining raises the film's levels against the substrate's, from where a common vacuum level puts them."}, "search": ["the learned potential PET-MAD, with D3's dispersion, relaxed 32 placings, and has a work of separation of 1.36 J/m² for this one", "CuPN₂(101) is made neutral by a partly filled outer plane, and ends, before relaxing and in 2 cells of its face, in Cu, N at 0.5 Å, Cu at 1.0 Å, P₂N₂ at 1.8 Å", "GaSb ends, before relaxing and in one cell of its face, in GaSb, GaSb at 2.2 Å"], "other_endings": [], "bonding": "shortest distance across 1.88 Å (Ga–N, the film's atom first); contacts within 1.17 times their covalent radii and 0.7 Å of both atoms' shortest: Ga–N 1.3 per nm² at 1.88 Å, Ga–P 1.3 per nm² at 2.37 Å, Ga–Cu 2.5 per nm² at 2.50–2.79 Å, Sb–Cu 5.1 per nm² at 2.56–2.72 Å, Sb–P 1.3 per nm² at 2.62 Å", "structure": {"cell_A": [[4.45, 0.0, 0.0], [0.0, 17.73, 0.0], [0.0, 0.0, 56.0]], "symbols": "Cu N Cu N N P P N N P P N N Cu Cu N N Cu Cu N N P P N N P P N N Cu Cu N N Cu Cu N N P P N N P P N N Cu Cu N N Cu Cu N N P P N N P P N N Cu Cu N N Cu Cu N N P P N N P P N N Cu N Cu Cu N Cu N N P P N N P P N N Cu Cu N N Cu Cu N N P P N N P P N N Cu Cu N N Cu Cu N N P P N N P P N N Cu Cu N N Cu Cu N N P P N N P P N N Cu Cu N N Cu Cu N N P P N N P P N N Cu N Cu Ga Sb Ga Sb Ga Sb Ga Sb Ga Sb Ga Sb Ga Sb Ga Sb Ga Sb Ga Sb Ga Sb Ga Sb Ga Sb Ga Sb Ga Sb Ga Sb Ga Sb Ga Sb Ga Sb Ga Sb Ga Sb Ga Sb Ga Sb Ga Sb Ga Sb Ga Sb Ga Sb Ga Sb Ga Sb Ga Sb Ga Sb Ga Sb Ga Sb", "substrate_atoms": 160, "positions_from_the_learned_potential_A": [[0.01, 6.99, 6.67], [1.55, 8.02, 6.78], [0.22, 0.45, 7.49], [3.31, 6.46, 8.12], [1.12, 2.1, 8.09], [2.21, 7.7, 8.19], [4.42, 3.33, 8.09], [0.75, 4.66, 8.78], [3.01, 0.25, 8.73], [0.01, 6.03, 9.19], [2.24, 1.66, 9.17], [1.13, 7.24, 9.44], [3.36, 2.83, 9.43], [0.01, 8.81, 10.13], [2.23, 4.38, 10.07], [3.68, 5.77, 10.66], [1.47, 1.33, 10.64], [2.22, 7.14, 11.12], [4.43, 2.68, 11.11], [3.34, 8.71, 11.92], [1.11, 4.27, 11.92], [2.22, 1.05, 12.06], [4.45, 5.48, 12.07], [0.74, 6.87, 12.56], [2.96, 2.43, 12.56], [0.0, 8.25, 13.04], [2.22, 3.82, 13.04], [1.11, 0.59, 13.2], [3.34, 5.02, 13.2], [0.0, 2.16, 14.01], [2.22, 6.6, 14.01], [3.71, 7.98, 14.49], [1.49, 3.55, 14.49], [2.22, 0.51, 14.97], [0.0, 4.94, 14.97], [3.34, 2.08, 15.77], [1.11, 6.51, 15.77], [2.22, 3.28, 15.93], [0.0, 7.71, 15.93], [0.74, 0.24, 16.41], [2.96, 4.67, 16.41], [0.0, 1.62, 16.89], [2.22, 6.06, 16.89], [1.11, 2.82, 17.05], [3.34, 7.25, 17.05], [0.0, 4.4, 17.85], [2.22, 8.83, 17.85], [3.71, 1.35, 18.34], [1.49, 5.78, 18.34], [2.22, 2.74, 18.82], [0.0, 7.17, 18.82], [3.34, 4.32, 19.62], [1.11, 8.75, 19.62], [2.22, 5.51, 19.78], [0.0, 1.08, 19.78], [0.74, 2.47, 20.26], [2.96, 6.9, 20.26], [4.45, 3.86, 20.74], [2.23, 8.3, 20.72], [1.12, 5.05, 20.91], [3.35, 0.61, 20.91], [0.03, 6.63, 21.63], [2.28, 2.2, 21.6], [3.71, 3.6, 22.19], [1.46, 8.02, 22.12], [2.22, 4.97, 22.71], [0.02, 0.53, 22.75], [3.37, 6.55, 23.31], [1.22, 2.16, 23.3], [2.22, 7.73, 23.55], [0.07, 3.31, 23.6], [0.75, 4.7, 24.15], [2.96, 0.21, 24.08], [4.42, 6.16, 24.55], [2.23, 1.6, 24.52], [1.11, 7.3, 24.64], [3.5, 2.71, 24.78], [2.4, 4.4, 25.37], [3.54, 6.06, 25.88], [2.31, 7.56, 26.3], [0.01, 15.86, 6.67], [1.55, 16.88, 6.78], [0.22, 9.31, 7.49], [3.31, 15.33, 8.12], [1.12, 10.97, 8.09], [2.21, 16.56, 8.19], [4.42, 12.19, 8.09], [0.75, 13.52, 8.78], [3.01, 9.11, 8.73], [0.01, 14.89, 9.19], [2.24, 10.52, 9.17], [1.13, 16.11, 9.44], [3.36, 11.7, 9.43], [0.01, 17.67, 10.13], [2.23, 13.24, 10.07], [3.68, 14.63, 10.66], [1.47, 10.19, 10.64], [2.22, 16.0, 11.12], [4.43, 11.55, 11.11], [3.34, 17.57, 11.92], [1.11, 13.14, 11.92], [2.22, 9.91, 12.06], [4.45, 14.34, 12.07], [0.74, 15.73, 12.56], [2.96, 11.3, 12.56], [0.0, 17.12, 13.04], [2.22, 12.69, 13.04], [1.11, 9.45, 13.2], [3.34, 13.88, 13.2], [0.0, 11.03, 14.01], [2.22, 15.46, 14.01], [3.71, 16.85, 14.49], [1.49, 12.42, 14.49], [2.22, 9.37, 14.97], [0.0, 13.8, 14.97], [3.34, 10.95, 15.77], [1.11, 15.38, 15.77], [2.22, 12.15, 15.93], [0.0, 16.58, 15.93], [0.74, 9.1, 16.41], [2.96, 13.53, 16.41], [0.0, 10.49, 16.89], [2.22, 14.92, 16.89], [1.11, 11.69, 17.05], [3.34, 16.12, 17.05], [0.0, 13.26, 17.85], [2.22, 17.7, 17.85], [3.71, 10.22, 18.34], [1.49, 14.65, 18.34], [2.22, 11.6, 18.82], [0.0, 16.04, 18.82], [3.34, 13.18, 19.62], [1.11, 17.61, 19.62], [2.22, 14.38, 19.78], [0.0, 9.95, 19.78], [0.74, 11.33, 20.26], [2.96, 15.77, 20.26], [4.44, 12.72, 20.77], [2.22, 17.15, 20.76], [1.12, 13.92, 20.92], [3.34, 9.5, 20.9], [4.45, 15.48, 21.69], [2.23, 11.08, 21.69], [3.7, 12.44, 22.22], [1.45, 16.87, 22.18], [2.19, 13.83, 22.73], [0.02, 9.4, 22.68], [3.35, 15.4, 23.38], [1.12, 10.96, 23.44], [2.2, 16.56, 23.64], [0.02, 12.17, 23.67], [0.73, 13.54, 24.2], [2.99, 9.09, 24.02], [4.37, 14.97, 24.67], [2.24, 10.43, 24.56], [1.11, 16.11, 24.77], [3.37, 11.64, 24.83], [2.32, 13.37, 25.42], [3.57, 14.71, 26.02], [2.08, 15.82, 26.73], [3.88, 16.92, 48.57], [1.66, 15.68, 49.33], [1.66, 14.45, 46.97], [3.89, 12.97, 46.84], [3.89, 17.36, 44.68], [1.66, 15.9, 44.72], [1.66, 14.42, 42.52], [3.89, 12.96, 42.52], [3.89, 17.38, 40.34], [1.66, 15.92, 40.34], [1.66, 14.42, 38.17], [3.89, 12.96, 38.16], [3.89, 17.38, 35.99], [1.66, 15.92, 35.99], [1.66, 14.42, 33.81], [3.89, 12.96, 33.81], [3.89, 17.15, 31.82], [1.66, 15.75, 31.52], [1.68, 14.7, 28.93], [3.91, 13.13, 29.13], [0.62, 1.7, 26.24], [4.32, 17.18, 27.4], [3.88, 11.01, 48.57], [1.66, 9.77, 49.33], [1.66, 8.54, 46.97], [3.89, 7.06, 46.84], [3.89, 11.45, 44.68], [1.66, 9.98, 44.72], [1.66, 8.51, 42.52], [3.89, 7.05, 42.52], [3.89, 11.47, 40.34], [1.66, 10.01, 40.34], [1.66, 8.51, 38.17], [3.89, 7.05, 38.16], [3.89, 11.47, 35.99], [1.66, 10.01, 35.99], [1.66, 8.51, 33.81], [3.89, 7.05, 33.81], [3.88, 11.65, 31.45], [1.65, 10.13, 31.6], [1.54, 8.52, 29.51], [3.76, 7.07, 29.47], [3.77, 11.43, 27.04], [1.57, 9.88, 27.03], [3.88, 5.1, 48.57], [1.66, 3.86, 49.33], [1.66, 2.63, 46.97], [3.89, 1.15, 46.84], [3.89, 5.54, 44.68], [1.66, 4.08, 44.72], [1.66, 2.6, 42.52], [3.89, 1.14, 42.52], [3.89, 5.56, 40.34], [1.66, 4.1, 40.34], [1.66, 2.6, 38.17], [3.89, 1.14, 38.16], [3.89, 5.56, 35.99], [1.66, 4.1, 35.99], [1.66, 2.6, 33.81], [3.89, 1.14, 33.81], [3.91, 5.59, 31.65], [1.69, 4.16, 31.75], [1.71, 2.41, 29.84], [3.96, 0.99, 29.77], [3.8, 5.27, 27.57], [1.47, 3.78, 27.68]], "relaxed_positions_A": [[0.01, 6.99, 6.67], [1.55, 8.02, 6.78], [0.22, 0.45, 7.49], [3.31, 6.46, 8.12], [1.12, 2.1, 8.09], [2.21, 7.7, 8.19], [4.42, 3.33, 8.09], [0.75, 4.66, 8.78], [3.01, 0.25, 8.73], [0.01, 6.03, 9.19], [2.24, 1.66, 9.17], [1.13, 7.24, 9.44], [3.36, 2.83, 9.43], [0.01, 8.81, 10.13], [2.23, 4.38, 10.07], [3.68, 5.77, 10.66], [1.47, 1.33, 10.64], [2.22, 7.14, 11.12], [4.43, 2.68, 11.11], [3.34, 8.71, 11.92], [1.11, 4.27, 11.92], [2.22, 1.05, 12.06], [4.45, 5.48, 12.07], [0.74, 6.87, 12.56], [2.96, 2.43, 12.56], [0.0, 8.25, 13.04], [2.22, 3.82, 13.04], [1.11, 0.59, 13.2], [3.34, 5.02, 13.2], [0.0, 2.16, 14.01], [2.22, 6.6, 14.01], [3.71, 7.98, 14.49], [1.49, 3.55, 14.49], [2.22, 0.51, 14.97], [0.0, 4.94, 14.97], [3.34, 2.08, 15.77], [1.11, 6.51, 15.77], [2.22, 3.28, 15.93], [0.0, 7.71, 15.93], [0.74, 0.24, 16.41], [2.96, 4.67, 16.41], [0.0, 1.62, 16.89], [2.22, 6.06, 16.89], [1.11, 2.82, 17.05], [3.34, 7.25, 17.05], [0.0, 4.4, 17.85], [2.22, 8.83, 17.85], [3.71, 1.35, 18.34], [1.49, 5.78, 18.34], [2.22, 2.74, 18.82], [0.0, 7.17, 18.82], [3.34, 4.32, 19.62], [1.11, 8.75, 19.62], [2.22, 5.51, 19.78], [0.0, 1.08, 19.78], [0.74, 2.47, 20.26], [2.96, 6.9, 20.26], [4.45, 3.86, 20.75], [2.23, 8.29, 20.73], [1.12, 5.05, 20.91], [3.35, 0.61, 20.91], [0.03, 6.62, 21.65], [2.28, 2.18, 21.63], [3.72, 3.61, 22.21], [1.47, 8.02, 22.14], [2.22, 4.97, 22.71], [-0.01, 0.52, 22.74], [3.37, 6.56, 23.35], [1.23, 2.19, 23.33], [2.23, 7.72, 23.56], [0.07, 3.32, 23.62], [0.75, 4.72, 24.18], [2.95, 0.22, 24.11], [4.42, 6.17, 24.58], [2.22, 1.61, 24.55], [1.12, 7.32, 24.67], [3.51, 2.71, 24.82], [2.37, 4.42, 25.4], [3.55, 6.1, 25.93], [2.23, 7.58, 26.34], [0.01, 15.86, 6.67], [1.55, 16.88, 6.78], [0.22, 9.31, 7.49], [3.31, 15.33, 8.12], [1.12, 10.97, 8.09], [2.21, 16.56, 8.19], [4.42, 12.19, 8.09], [0.75, 13.52, 8.78], [3.01, 9.11, 8.73], [0.01, 14.89, 9.19], [2.24, 10.52, 9.17], [1.13, 16.11, 9.44], [3.36, 11.7, 9.43], [0.01, 17.67, 10.13], [2.23, 13.24, 10.07], [3.68, 14.63, 10.66], [1.47, 10.19, 10.64], [2.22, 16.0, 11.12], [4.43, 11.55, 11.11], [3.34, 17.57, 11.92], [1.11, 13.14, 11.92], [2.22, 9.91, 12.06], [4.45, 14.34, 12.07], [0.74, 15.73, 12.56], [2.96, 11.3, 12.56], [0.0, 17.12, 13.04], [2.22, 12.69, 13.04], [1.11, 9.45, 13.2], [3.34, 13.88, 13.2], [0.0, 11.03, 14.01], [2.22, 15.46, 14.01], [3.71, 16.85, 14.49], [1.49, 12.42, 14.49], [2.22, 9.37, 14.97], [0.0, 13.8, 14.97], [3.34, 10.95, 15.77], [1.11, 15.38, 15.77], [2.22, 12.15, 15.93], [0.0, 16.58, 15.93], [0.74, 9.1, 16.41], [2.96, 13.53, 16.41], [0.0, 10.49, 16.89], [2.22, 14.92, 16.89], [1.11, 11.69, 17.05], [3.34, 16.12, 17.05], [0.0, 13.26, 17.85], [2.22, 17.7, 17.85], [3.71, 10.22, 18.34], [1.49, 14.65, 18.34], [2.22, 11.6, 18.82], [0.0, 16.04, 18.82], [3.34, 13.18, 19.62], [1.11, 17.61, 19.62], [2.22, 14.38, 19.78], [0.0, 9.95, 19.78], [0.74, 11.33, 20.26], [2.96, 15.77, 20.26], [4.44, 12.72, 20.76], [2.21, 17.15, 20.76], [1.12, 13.91, 20.92], [3.33, 9.5, 20.9], [4.45, 15.48, 21.72], [2.21, 11.07, 21.69], [3.7, 12.44, 22.23], [1.46, 16.87, 22.2], [2.17, 13.84, 22.73], [0.01, 9.41, 22.67], [3.34, 15.4, 23.43], [1.13, 10.96, 23.46], [2.19, 16.57, 23.66], [0.01, 12.16, 23.67], [0.72, 13.52, 24.23], [2.99, 9.09, 24.03], [4.35, 14.96, 24.7], [2.24, 10.42, 24.56], [1.1, 16.1, 24.79], [3.36, 11.63, 24.82], [2.28, 13.37, 25.48], [3.57, 14.68, 26.06], [2.02, 15.84, 26.68], [3.91, 16.96, 48.58], [1.68, 15.72, 49.33], [1.69, 14.48, 46.97], [3.91, 13.01, 46.84], [3.92, 17.39, 44.68], [1.69, 15.93, 44.72], [1.69, 14.45, 42.52], [3.91, 12.99, 42.52], [3.91, 17.41, 40.34], [1.69, 15.95, 40.34], [1.69, 14.45, 38.17], [3.91, 12.99, 38.17], [3.91, 17.41, 35.99], [1.69, 15.95, 35.99], [1.69, 14.45, 33.81], [3.91, 12.99, 33.81], [3.91, 17.17, 31.84], [1.68, 15.77, 31.53], [1.68, 14.79, 28.92], [3.92, 13.23, 29.14], [0.57, 1.74, 26.24], [4.27, 17.18, 27.41], [3.91, 11.05, 48.58], [1.68, 9.81, 49.33], [1.69, 8.57, 46.97], [3.91, 7.1, 46.84], [3.92, 11.48, 44.68], [1.69, 10.02, 44.72], [1.69, 8.54, 42.52], [3.91, 7.08, 42.52], [3.91, 11.5, 40.34], [1.69, 10.04, 40.34], [1.69, 8.54, 38.17], [3.91, 7.08, 38.17], [3.91, 11.5, 35.99], [1.69, 10.04, 35.99], [1.69, 8.54, 33.81], [3.91, 7.08, 33.81], [3.88, 11.7, 31.43], [1.65, 10.16, 31.57], [1.61, 8.53, 29.47], [3.82, 7.07, 29.48], [3.69, 11.56, 27.06], [1.5, 9.99, 27.03], [3.91, 5.14, 48.58], [1.68, 3.9, 49.33], [1.69, 2.66, 46.97], [3.91, 1.19, 46.84], [3.92, 5.57, 44.68], [1.69, 4.11, 44.72], [1.69, 2.63, 42.52], [3.91, 1.17, 42.52], [3.91, 5.59, 40.34], [1.69, 4.13, 40.34], [1.69, 2.63, 38.17], [3.91, 1.17, 38.17], [3.91, 5.59, 35.99], [1.69, 4.13, 35.99], [1.69, 2.63, 33.81], [3.91, 1.17, 33.81], [3.95, 5.62, 31.66], [1.74, 4.18, 31.74], [1.78, 2.4, 29.86], [4.02, 1.0, 29.79], [3.78, 5.24, 27.59], [1.46, 3.78, 27.71]], "largest_force_eV_per_A": 0.021}, "notes_on_the_results": {"warnings": ["The slab of CuPN₂ carries a field, by which its levels are put 0.16 eV lower at the interface than in its middle. The values are less sure for that.", "Alone, the slab of CuPN₂ has states deep in its gap, as a face that isn't fully reconstructed does. Its bare levels, the dipole and the work may therefore be far from a real surface's, and so may the line-up where the crystals hardly bond.", "The joined cell has next to no gap in r²SCAN, so the offsets depend on how the states there are filled.", "The joined cell has rearranged, moving an atom of Ga in GaSb by 4.1 Å, and another search could end elsewhere."]}, "run_times": ["structure search with the learned potential PET-MAD and D3 (226 atoms): 684 s on 16 vCPUs (AMD EPYC).", "r²SCAN+rVV10 potentials and edges of a bulk crystal in our DFT code, 2 runs (2 to 8 atoms): 4 to 6 s each on 16 vCPUs (AMD EPYC).", "HSE06 band edges of a bulk crystal in our DFT code, 2 runs (2 to 8 atoms): 8 s each on 16 vCPUs (AMD EPYC).", "r²SCAN+rVV10 relaxation of a slab in our DFT code, 3 runs (66 to 226 atoms): 88 to 1,247 s each on 16 vCPUs (AMD EPYC, Intel Xeon).", "r²SCAN+rVV10 single point of a slab in our DFT code, 3 runs (66 to 226 atoms): 65 to 665 s each on 16 vCPUs (AMD EPYC)."]}